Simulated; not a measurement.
{"property": "how strain changes a point defect's energies", "host": "α-quartz", "formula": "SiO2", "defect": "Mg on a site of Si paired with an interstitial H", "symbol": "Mg_Si–H_i", "method": "Plane-wave PAW DFT, in a supercell of 144 sites with one k-point away from Γ, Gaussian smearing of 0.01 eV and no symmetry, at 0 K and without vibrations, dispersion or spin–orbit coupling. Each charge starts from its own lowest site, structure and spin, which a search of many sites, rebonded shapes and random moves had found in r²SCAN and HSE06, without strain and with an older build. HSE06 relaxed the atoms to 0.005 eV/Å without strain, and to 0.01 at each strain of the series. DD-r²SCAN and r²SCAN each moved the atoms again, without strain. Each method has its own lattice and elastic constants, and its cutoff's middle is 510 eV in HSE06, 570 eV in DD-r²SCAN and 570 eV in r²SCAN. DD-r²SCAN is a dielectric-dependent global hybrid on r²SCAN, whose 41.7% of exact exchange is the inverse of r²SCAN's optical permittivity. G₀W₀ gives only the slope of the host's gap, on r²SCAN's orbitals and lattice and among 4×4×2 k-points, and warned that its gap or screening isn't converged. Each relaxed cell was searched for lower electronic states, with an open shell's net spin held. A strained one starts from the unstrained structure and magnetic order, so another form may come lower under strain. Dipoles come from the stress less the perfect supercell's, averaged over the defect's own symmetry. Charged formation energies have Kumagai and Oba's correction, with r²SCAN's static permittivity and its slope in the strain. Their dipoles take the band edge's own slope, in place of the program's estimated offset.", "known_error": "Against measurements, and as a share of their mean size, HSE06 missed the volumes of 12 dopants in Si, Ge, GaAs and diamond by 20% on average, the pressure shifts of 16 levels in Si, Ge, GaAs and InP by 19%, and the traceless dipoles of 6 defects in Si and diamond by 26%, with every clear sign right. Most of those levels' shifts are largely the band's own. No other host was checked, and so no oxide or nitride.", "definitions": "Strain and stress are positive in tension. The conventional cell's a lies along x and its b in the plane of x and y, and tensors are listed as xx, yy, zz, yz, xz and xy. The elastic dipole is minus the formation energy's slope in the strain, with the atoms' chemical potentials fixed. The relaxation volume is that energy's slope in the pressure, where 1 Å³ is 6.24 meV/GPa. It's the crystal's change of volume at a fixed number of sites. An atom's listed neighbours are only its nearest, and may leave out bonds that are over about a tenth longer. A charged defect's values depend on where its electrons go, and have the Fermi level tied to the valence band's top unless they name the conduction band. Where a strain splits either edge, dipoles and slopes take its mean, while the series takes the highest valence state and the lowest conduction one. Under biaxial strain the crystal is a film on the named plane with a free face, and under uniaxial stress a bar along the named direction with free sides, both by linear elasticity. Slopes are for the printed orientation under each equivalent plane or direction. The series takes at each sign the one that lowers the energy most, as if the defect could turn. Each charge is oriented and turned by itself, so the difference of two charges' printed slopes needn't be a level's. The values hold only for the printed form and its copies under the host's symmetry. Any form on an unlike site or along an unlike bond wasn't strained, though it can lie close in energy and have slopes of the other sign.", "notes": ["In this host relaxation volumes, and the slopes that follow from them, can depend on the supercell's size. In r²SCAN a larger supercell changed 5 of 14 tested states' relaxation volumes in this host by 12 to 26%.", "A charged state's volume from the pressure series' energies is rough in this host. A level that involves a strongly relaxed state can depend on the cell. ", "By the search it can also take the charge -3, +1 and +2, at which it wasn't strained.", "All the methods share a supercell and k-point that needn't have the host's symmetry. Where an unpaired electron has nearly equal orbitals to choose from, that can pick one or turn the dipole."], "host_crystal": {"space_group": "P3_221", "a_b_c_Å": {"HSE06": [4.982, 4.982, 5.467], "DD-r²SCAN": [4.904, 4.904, 5.392], "r²SCAN": [4.919, 4.919, 5.416]}, "volume_per_atom_Å3": {"HSE06": 13.06, "DD-r²SCAN": 12.48, "r²SCAN": 12.61}, "bulk_modulus_GPa": {"HSE06": 32, "DD-r²SCAN": 36, "r²SCAN": 38}, "elastic_constants_in_HSE06_GPa": {"C11": 87, "C12": -3, "C13": 7, "C14": 20, "C24": -20, "C33": 94, "C44": 55, "C56": 20, "C66": 45}, "band_gap_eV": {"HSE06": 7.7, "DD-r²SCAN": 10.63, "r²SCAN": 6.61}, "gap_under_pressure_meV_per_GPa": {"HSE06": 105.0, "DD-r²SCAN": 129.0, "r²SCAN": 93.1, "G₀W₀": 77.2}, "dipole_to_add_per_unit_charge_for_the_conduction_band_in_HSE06_eV": [3.5, 3.5, 3.0, 0.0, 0.0, 0.0]}, "states": [{"charge": 0, "net_spin_μB": 1, "structure_in_HSE06": {"point_group_within_0.04_Å": "1", "in_words": "One Mg has 4 O at 1.80 to 2.00 Å, and lies 0.29 Å from a site of Si, which in the perfect crystal has 4 neighbours at a mean 1.61 Å. One H lies between the sites, with 1 O at 0.97 Å. The host's other largest moves are O by 0.57 Å, O by 0.46 Å, O by 0.36 Å and O by 0.33 Å. The largest moments, in μB, are 0.47 on O and 0.42 on O.", "nearest_atoms_Å": ["Mg -1.15 0.04 0.56", "H 1.14 0.03 -0.50", "O 0.34 0.55 -0.67", "O -2.04 1.49 1.18", "O -0.03 -1.07 1.60", "O -1.98 -1.54 0.00", "O -2.60 3.87 1.95"]}, "Bader_charges_and_volumes_in_HSE06": "Mg +1.76 e and 5.1 Å³; H +0.65 e and 2.1 Å³; the perfect host's O -1.68 e and 18.2 Å³; the perfect host's Si +3.35 e and 2.7 Å³", "elastic_dipole_eV": {"HSE06": [2.2, 13.1, 1.3, 0.6, -3.9, -1.0], "DD-r²SCAN": [2.5, 10.5, 2.6, 1.2, -1.7, 0.1], "r²SCAN": [2.7, 10.7, 2.4, 0.4, -2.5, -0.1]}, "relaxation_volume_Å3": {"HSE06": 29.4, "DD-r²SCAN": 23.9, "r²SCAN": 23.1}, "slopes_of_the_formation_energy": {"meV_per_%_of_biaxial_strain": {"(0 0 1)": {"HSE06": -152, "DD-r²SCAN": -125, "r²SCAN": -128}}, "meV_per_%_of_strain_under_uniaxial_stress": {"[1 0 0]": {"HSE06": -14, "DD-r²SCAN": -3, "r²SCAN": -5}, "[1 1 0]": {"HSE06": -106, "DD-r²SCAN": -86, "r²SCAN": -84}, "[0 1 0]": {"HSE06": -98, "DD-r²SCAN": -72, "r²SCAN": -71}}}}, {"charge": -1, "net_spin_μB": 0, "structure_in_HSE06": {"point_group_within_0.1_Å": "1", "in_words": "One Mg has 3 O at 1.84 to 1.89 Å and 1 O at 2.08 Å, and lies 0.37 Å from a site of Si, which in the perfect crystal has 4 neighbours at a mean 1.61 Å. One H lies between the sites, with 1 O at 0.97 Å. The host's other largest moves are O by 0.51 Å, O by 0.48 Å, O by 0.40 Å and O by 0.33 Å.", "nearest_atoms_Å": ["Mg -1.10 -0.12 0.36", "H 1.08 0.19 -0.29", "O 0.42 0.57 -0.89", "O -2.10 -1.42 -0.47", "O -1.96 1.44 0.85", "O 0.34 -0.72 1.43", "O -2.84 -2.11 -2.91", "O -2.41 3.87 1.57"]}, "Bader_charges_and_volumes_in_HSE06": "Mg +1.75 e and 5.1 Å³; H +0.65 e and 2.1 Å³", "elastic_dipole_eV": {"HSE06": [1.9, 8.6, 0.5, 2.1, 0.1, 0.5], "DD-r²SCAN": [2.3, 9.0, 0.6, 2.0, 0.2, 0.4], "r²SCAN": [2.4, 8.9, 0.9, 2.2, 0.2, 0.4]}, "relaxation_volume_Å3": {"HSE06": 19.5, "DD-r²SCAN": 18.8, "r²SCAN": 18.2}, "relaxation_volume_with_the_Fermi_level_at_the_conduction_band_Å3": {"HSE06": 2.6, "DD-r²SCAN": -1.9, "r²SCAN": 3.3}, "slopes_of_the_formation_energy": {"meV_per_%_of_biaxial_strain": {"(0 0 1)": {"HSE06": -104, "DD-r²SCAN": -112, "r²SCAN": -111}}, "meV_per_%_of_strain_under_uniaxial_stress": {"[1 0 0]": {"HSE06": -8, "DD-r²SCAN": -2, "r²SCAN": 0}, "[1 1 0]": {"HSE06": -75, "DD-r²SCAN": -75, "r²SCAN": -72}, "[0 1 0]": {"HSE06": -67, "DD-r²SCAN": -67, "r²SCAN": -66}}}}], "levels": [{"transition": "(0/-1)", "above_the_valence_band_eV": {"HSE06": 1.99, "DD-r²SCAN": 3.67, "r²SCAN": 1.29}, "growth_of_its_distance_from_the_valence_band_meV_per_GPa": {"HSE06": -62, "DD-r²SCAN": -32, "r²SCAN": -31}, "growth_of_its_distance_from_the_conduction_band_meV_per_GPa": {"HSE06": 167, "DD-r²SCAN": 161, "r²SCAN": 124}}], "agreement_of_the_methods": "Each of the defect's volumes and slopes has 3 methods. Of the 12 that aren't close to zero, they differ on the sign of 1 (the volume of the charge -1 at the conduction band), and their range is a median 21% of the largest size. They agree on the order of the charges' volumes.", "series_in_HSE06": {"hydrostatic_pressure": {"volume_change_%": [-1.5, 0.0, 1.5], "pressure_GPa": [0.52, 0.0, -0.45], "band_gap_eV": [7.754, 7.702, 7.649], "charge_0": {"change_in_formation_energy_meV": [86, 0, -88], "mean_distance_from_Mg_to_its_4_nearest_O_Å": [1.889, 1.891, 1.893], "mean_distance_from_H_to_its_1_nearest_O_Å": [0.969, 0.969, 0.968]}, "charge_-1": {"change_in_formation_energy_meV": [58, 0, -59], "mean_distance_from_Mg_to_its_3_nearest_O_Å": [1.858, 1.859, 1.86], "mean_distance_from_H_to_its_1_nearest_O_Å": [0.974, 0.972, 0.97]}, "(0/-1)_above_the_valence_band_eV": [1.965, 1.993, 2.022]}, "biaxial_strain_on_(0 0 1)": {"strain_%": [-2.0, -1.0, 0.0, 1.0, 2.0], "stress_GPa": [-1.82, -0.88, 0.0, 0.78, 1.53], "volume_change_per_unit_strain": 1.85, "band_gap_eV": [7.834, 7.768, 7.702, 7.633, 7.55], "rise_of_the_valence_top_beyond_its_mean_slope_meV": [-1, -1, 0, 4, 21], "charge_0": {"change_in_formation_energy_meV": [281, 146, 0, -156, -323], "mean_distance_from_Mg_to_its_4_nearest_O_Å": [1.886, 1.888, 1.891, 1.895, 1.9], "mean_distance_from_H_to_its_1_nearest_O_Å": [0.97, 0.969, 0.969, 0.968, 0.968]}, "charge_-1": {"change_in_formation_energy_meV": [208, 104, 0, -106, -222], "mean_distance_from_Mg_to_its_3_nearest_O_Å": [1.853, 1.856, 1.859, 1.862, 1.865], "mean_distance_from_H_to_its_1_nearest_O_Å": [0.973, 0.973, 0.972, 0.972, 0.969]}, "(0/-1)_above_the_valence_band_eV": [1.92, 1.952, 1.993, 2.043, 2.094]}, "uniaxial_stress_along_[1 0 0]_unless_another_is_named": {"strain_%": [-1.0, 0.0, 1.0], "stress_GPa": [-0.8, 0.0, 0.8], "volume_change_per_unit_strain": 0.89, "band_gap_eV": [7.733, 7.702, 7.657], "rise_of_the_valence_top_beyond_its_mean_slope_meV": [0, 0, 13], "charge_0": {"direction": ["[1 0 0]", null, "[1 1 0]"], "change_in_formation_energy_meV": [11, 0, -109], "mean_distance_from_Mg_to_its_4_nearest_O_Å": [1.891, 1.891, 1.894], "mean_distance_from_H_to_its_1_nearest_O_Å": [0.969, 0.969, 0.969]}, "charge_-1": {"direction": ["[1 0 0]", null, "[1 1 0]"], "change_in_formation_energy_meV": [6, 0, -90], "mean_distance_from_Mg_to_its_3_nearest_O_Å": [1.86, 1.859, 1.862], "mean_distance_from_H_to_its_1_nearest_O_Å": [0.973, 0.972, 0.972]}, "(0/-1)_above_the_valence_band_eV": [1.988, 1.993, 2.012]}}, "run_times": ["HSE06 relaxation and search for lower states of the perfect supercell, in the DFT code (144 atoms): 24 s on one H200.", "HSE06 relaxation and search for lower states, in the DFT code, 2 runs (145 atoms): 26 to 37 s each on one H100.", "HSE06 relaxations and searches for lower states under strain of the perfect supercell, in the DFT code, 2 runs (144 atoms): 36 to 37 s each on one H100.", "HSE06 relaxations and searches for lower states under strain of the perfect supercell, in the DFT code, 2 runs (144 atoms): 39 to 68 s each on one H200.", "HSE06 relaxations and searches for lower states under strain, in the DFT code, 2 runs (145 atoms): 149 to 177 s each on one H100.", "DD-r²SCAN relaxation and search for lower states of the perfect supercell, in the DFT code (144 atoms): 47 s on one H200.", "DD-r²SCAN relaxation and search for lower states, in the DFT code, 2 runs (145 atoms): 50 to 76 s each on one H100.", "r²SCAN relaxation and search for lower states of the perfect supercell, in the DFT code (144 atoms): 97 s on 8 vCPUs (AMD EPYC).", "r²SCAN relaxation and search for lower states, in the DFT code, 2 runs (145 atoms): 343 to 480 s each on 8 vCPUs (AMD EPYC 9755, Intel Xeon)."]}